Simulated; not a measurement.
{"material": "F-43m CdSe(110) on R-3m RbTbS₂(10-14)", "family": "junctions of semiconductors and insulators", "design": {"substrate": "RbTbS2", "film": "CdSe F-43m", "fit": 1}, "method": "One abrupt interface between two stoichiometric slabs in vacuum, at 0 K, with the film strained to the substrate. Indices are on the axes of each space group's standard setting. Each crystal was relaxed beforehand in r²SCAN+rVV10 in VASP. The learned potential PET-MAD ranked its faces and endings, and with D3 chose the arrangement, and but for magnetic metals and some other magnets set the film's thinning and inner displacements and each slab's far face, which DFT holds as they are. r²SCAN+rVV10 in our DFT code (PAW, 480 eV, dipole correction) relaxed up to 6 Å on each side of the interface, and the same atoms of each slab alone, for up to three pairs of endings. The values are those of the pair with the highest work of separation less the cost of its two cuts, which is the potential's less what the bare slabs gain in DFT. Band edges are those of the unstrained bulk crystals in HSE06, plus any spin–orbit shift from r²SCAN in VASP, lined up by the atoms' potentials in each slab's middle, and followed to the interface along any field there.", "check_against_measurements": {"summary": "The valence offsets were compared with published measurements on 103 pairs, whatever face was measured, and the conduction offsets on 40, many of them derived from measured gaps. They were 0.91 and 0.93 eV off (root mean square). Half of the valence offsets were within 0.38 eV, but 19 missed by over 1 eV, and the worst by 3.9 eV. Sorted afterwards, those with a face that is said to be made neutral by a partly filled plane, or with a warning of a field, did no better than predicting no change, and those with a gap of over 6 eV were about 1.2 eV off. The work and the dipole are unchecked. About a fifth of the library was added after this comparison: most of its magnets, ordered alloys and semimetals, every crystal of over 24 atoms, and those with Pr, Nd or a noble gas.", "properties": {"valence offset": {"bar": "missed, with a mean error in a change of 0.92 eV, against a bar of 0.35 and 1.76 for predicting no change", "least_change_taken_as_resolved": "0.95 eV"}, "conduction offset": {"bar": "missed, with a mean error in a change of 0.70 eV, against a bar of 0.35 and 1.42 for predicting no change", "least_change_taken_as_resolved": "0.95 eV"}}}, "known_limit": "Where our DFT code holds a lanthanide's 4f shell in the core, it uses pslibrary's PAW files with an added f projector. That projector was set by agreement with VASP, so a repeat in VASP isn't wholly independent. Our DFT code often warns that a k-mesh, which is shifted off Γ, lacks the crystal's symmetry. For 107 bulk crystals with that warning, the HSE06 gaps were within 0.1 eV of VASP's. Its effect on the slabs is untested.", "warnings": ["The 4f electrons of Tb are held in the core, as for a trivalent atom, by pslibrary's PAW files with an added f projector that was set by agreement with VASP.", "Nothing tests how far the two crystals would react in time, or whether this interface could be grown. Other faces, endings or oxygen contents can give very different values."], "substrate": {"formula": "RbTbS2", "space_group": "R-3m", "lattice_lengths_A": [4.062, 4.062, 22.829], "face": "(10-14)", "cells_in_the_ending": 1, "outer_planes_before_relaxing": "RbTbS, S at 0.4 Å, RbTbS at 3.1 Å", "on_the_relaxed_bare_face": "each element's outermost atom lies at a depth of 0.0 Å for Rb, 0.1 Å for S and 0.5 Å for Tb", "hse06_gap_eV": 3.13, "r2scan_rvv10_gap_without_spin_orbit_coupling_eV": 2.59, "spin_orbit_coupling_included": true, "bare_ionisation_energy_eV": 5.18, "bare_electron_affinity_eV": 2.05}, "film": {"formula": "CdSe", "space_group": "F-43m", "lattice_lengths_A": [6.111, 6.111, 6.111], "face": "(110)", "cells_in_the_ending": 1, "outer_planes_before_relaxing": "CdSe, CdSe at 2.2 Å", "on_the_relaxed_bare_face": "each element's outermost atom lies at a depth of 0.0 Å for Se and 0.7 Å for Cd", "note": "The lattice lengths are the unstrained crystal's, and the bare levels the strained film's.", "hse06_gap_eV": 1.39, "r2scan_rvv10_gap_without_spin_orbit_coupling_eV": 1.01, "spin_orbit_coupling_included": true, "bare_ionisation_energy_eV": 6.15, "bare_electron_affinity_eV": 4.76}, "fit": "4 cells of CdSe(110) on 3 of RbTbS₂(10-14), with [1-10] along [20-2-1], in 108.9 Å² and 172 atoms; the film is strained by +3.4% and −0.3% in the plane and −1.2% along its normal", "values": {"valence_offset_eV": 0.12, "conduction_offset_eV": -1.62, "work_of_separation_J_per_m2": 0.52, "shortest_distance_across_A": 2.58, "interface_dipole_eV": 1.09, "alignment": "between types I and II, as the two valence edges are nearly level"}, "standard_errors": {}, "definitions": {"valence_offset_eV": "The film's valence edge less the substrate's.", "conduction_offset_eV": "The film's conduction edge less the substrate's.", "work_of_separation_J_per_m2": "The energy to part the interface into two relaxed slabs, with the film still strained.", "shortest_distance_across_A": "The shortest distance between an atom of the substrate and one of the film.", "interface_dipole_eV": "How far joining raises the film's levels against the substrate's, from where a common vacuum level puts them."}, "search": ["the learned potential PET-MAD, with D3's dispersion, relaxed 32 placings, and has a work of separation of 0.56 J/m² for this one", "RbTbS₂ ends, before relaxing and in one cell of its face, in RbTbS, S at 0.4 Å, RbTbS at 3.1 Å", "CdSe ends, before relaxing and in one cell of its face, in CdSe, CdSe at 2.2 Å", "the potential has no spin, and was given Y in place of Tb"], "other_endings": [], "bonding": "shortest distance across 2.58 Å (Cd–S, the film's atom first); contacts within 1.17 times their covalent radii and 0.7 Å of both atoms' shortest: Cd–S 1.8 per nm² at 2.58 Å, Se–Tb 1.8 per nm² at 2.98 Å, Se–Rb 2.8 per nm² at 3.18–3.76 Å, Cd–Rb 0.9 per nm² at 3.93 Å", "structure": {"cell_A": [[0.0, 8.939, 0.0], [-12.186, 0.0, 0.0], [0.0, 0.0, 56.0]], "symbols": "S Rb Tb S S Rb Tb S S Rb Tb S S Rb Tb S S Rb Tb S S Rb Tb S S Rb Tb S S Rb Tb S S Rb Tb S S Rb Tb S S Rb Tb S S Rb Tb S S Rb Tb S S Rb Tb S S Rb Tb S S Rb Tb S S Rb Tb S S Rb Tb S S Rb Tb S S Rb Tb S S Rb Tb S Cd Se Cd Se Cd Se Cd Se Cd Se Cd Se Cd Se Cd Se Cd Se Cd Se Cd Se Cd Se Cd Se Cd Se Cd Se Cd Se Cd Se Cd Se Cd Se Cd Se Cd Se Cd Se Cd Se Cd Se Cd Se Cd Se Cd Se Cd Se Cd Se Cd Se Cd Se Cd Se Cd Se Cd Se Cd Se Cd Se Cd Se Cd Se Cd Se Cd Se Cd Se Cd Se Cd Se Cd Se", "substrate_atoms": 84, "positions_from_the_learned_potential_A": [[-6.09, 0.49, 6.76], [-8.12, 6.75, 6.72], [-8.12, 2.21, 7.19], [-6.09, 4.12, 7.18], [-8.12, 2.31, 9.83], [-6.09, 8.61, 9.93], [-6.09, 4.22, 9.94], [-4.06, 6.06, 10.15], [-6.09, 4.15, 12.72], [-8.12, 1.56, 12.94], [-8.12, 6.03, 12.94], [-6.09, 7.9, 13.16], [-8.12, 6.0, 15.71], [-6.09, 3.4, 15.94], [-6.09, 7.87, 15.94], [-4.06, 0.81, 16.16], [-6.09, 7.84, 18.71], [-8.12, 5.25, 18.93], [-8.12, 0.78, 18.93], [-6.09, 2.65, 19.15], [-8.1, 0.74, 21.69], [-6.08, 7.06, 22.01], [-6.09, 2.63, 21.95], [-4.06, 4.47, 22.12], [-6.07, 2.6, 24.72], [-8.05, 0.0, 24.94], [-8.14, 4.38, 24.97], [-6.03, 6.22, 25.4], [-2.03, 0.49, 6.76], [-4.06, 6.75, 6.72], [-4.06, 2.21, 7.19], [-2.03, 4.12, 7.18], [-4.06, 2.31, 9.83], [-2.03, 8.61, 9.93], [-2.03, 4.22, 9.94], [-0.0, 6.06, 10.15], [-2.03, 4.15, 12.72], [-4.06, 1.56, 12.94], [-4.06, 6.03, 12.94], [-2.03, 7.9, 13.16], [-4.06, 6.0, 15.71], [-2.03, 3.4, 15.94], [-2.03, 7.87, 15.94], [-0.0, 0.81, 16.16], [-2.03, 7.84, 18.71], [-4.06, 5.25, 18.93], [-4.06, 0.78, 18.93], [-2.03, 2.65, 19.15], [-4.08, 0.73, 21.66], [-2.0, 7.1, 21.89], [-2.03, 2.57, 21.9], [-12.16, 4.46, 22.02], [-1.97, 2.55, 24.6], [-4.05, 8.92, 24.77], [-3.93, 4.42, 24.87], [-1.99, 6.26, 24.96], [-10.15, 0.49, 6.76], [-12.18, 6.75, 6.72], [-0.0, 2.21, 7.19], [-10.15, 4.12, 7.18], [-12.19, 2.31, 9.83], [-10.15, 8.61, 9.93], [-10.16, 4.22, 9.94], [-8.12, 6.06, 10.15], [-10.15, 4.15, 12.72], [-12.19, 1.56, 12.94], [-12.19, 6.03, 12.94], [-10.15, 7.9, 13.16], [-12.19, 6.0, 15.71], [-10.15, 3.4, 15.94], [-10.15, 7.87, 15.94], [-8.12, 0.81, 16.16], [-10.15, 7.84, 18.71], [-12.19, 5.25, 18.93], [-12.19, 0.78, 18.93], [-10.15, 2.65, 19.15], [-12.18, 0.73, 21.68], [-10.18, 7.13, 21.99], [-10.15, 2.56, 21.95], [-8.13, 4.48, 22.22], [-10.22, 2.57, 24.71], [-0.17, 0.01, 25.73], [-0.06, 4.47, 24.65], [-10.25, 6.27, 25.14], [-10.26, 6.44, 48.59], [-9.12, 8.68, 49.28], [-7.67, 8.67, 47.09], [-6.2, 6.44, 46.96], [-10.7, 6.43, 44.81], [-9.23, 8.66, 44.89], [-7.69, 8.65, 42.73], [-6.22, 6.42, 42.73], [-10.74, 6.42, 40.59], [-9.27, 8.65, 40.59], [-7.69, 8.65, 38.46], [-6.22, 6.42, 38.46], [-10.74, 6.42, 36.32], [-9.27, 8.65, 36.32], [-7.69, 8.65, 34.19], [-6.22, 6.42, 34.19], [-10.82, 6.41, 31.99], [-9.4, 8.66, 32.15], [-7.74, 8.64, 30.12], [-6.19, 6.51, 30.01], [-10.32, 6.39, 27.74], [-9.16, 8.75, 27.94], [-4.17, 6.44, 48.59], [-3.02, 8.68, 49.28], [-1.58, 8.67, 47.09], [-0.11, 6.44, 46.96], [-4.61, 6.43, 44.81], [-3.14, 8.66, 44.89], [-1.6, 8.65, 42.73], [-0.13, 6.42, 42.73], [-4.65, 6.42, 40.59], [-3.18, 8.65, 40.59], [-1.6, 8.65, 38.46], [-0.13, 6.42, 38.46], [-4.65, 6.42, 36.32], [-3.18, 8.65, 36.32], [-1.6, 8.65, 34.19], [-0.13, 6.42, 34.19], [-4.57, 6.44, 32.11], [-3.09, 8.67, 32.03], [-1.57, 8.57, 29.85], [-0.02, 6.4, 29.68], [-4.88, 6.48, 27.71], [-3.24, 8.63, 27.83], [-10.26, 1.97, 48.59], [-9.12, 4.21, 49.28], [-7.67, 4.2, 47.09], [-6.2, 1.97, 46.96], [-10.7, 1.96, 44.81], [-9.23, 4.2, 44.89], [-7.69, 4.18, 42.73], [-6.22, 1.95, 42.73], [-10.74, 1.95, 40.59], [-9.27, 4.18, 40.59], [-7.69, 4.18, 38.46], [-6.22, 1.95, 38.46], [-10.74, 1.95, 36.32], [-9.27, 4.18, 36.32], [-7.69, 4.18, 34.19], [-6.22, 1.95, 34.19], [-10.84, 1.97, 32.01], [-9.33, 4.19, 32.08], [-7.53, 4.27, 30.15], [-6.28, 1.94, 30.14], [-10.23, 2.12, 28.28], [-8.8, 4.21, 27.85], [-4.17, 1.97, 48.59], [-3.02, 4.21, 49.28], [-1.58, 4.2, 47.09], [-0.11, 1.97, 46.96], [-4.61, 1.96, 44.81], [-3.14, 4.2, 44.89], [-1.6, 4.18, 42.73], [-0.13, 1.95, 42.73], [-4.65, 1.95, 40.59], [-3.18, 4.18, 40.59], [-1.6, 4.18, 38.46], [-0.13, 1.95, 38.46], [-4.65, 1.95, 36.32], [-3.18, 4.18, 36.32], [-1.6, 4.18, 34.19], [-0.13, 1.95, 34.19], [-4.55, 1.96, 32.14], [-3.11, 4.21, 31.99], [-1.63, 4.29, 29.76], [-0.19, 2.0, 29.78], [-4.42, 1.92, 28.36], [-3.39, 4.21, 27.76]], "relaxed_positions_A": [[-6.09, 0.49, 6.76], [-8.12, 6.75, 6.72], [-8.12, 2.21, 7.19], [-6.09, 4.12, 7.18], [-8.12, 2.31, 9.83], [-6.09, 8.61, 9.93], [-6.09, 4.22, 9.94], [-4.06, 6.06, 10.15], [-6.09, 4.15, 12.72], [-8.12, 1.56, 12.94], [-8.12, 6.03, 12.94], [-6.09, 7.9, 13.16], [-8.12, 6.0, 15.71], [-6.09, 3.4, 15.94], [-6.09, 7.87, 15.94], [-4.06, 0.81, 16.16], [-6.09, 7.84, 18.71], [-8.12, 5.25, 18.93], [-8.12, 0.78, 18.93], [-6.09, 2.65, 19.15], [-8.11, 0.73, 21.71], [-6.09, 7.08, 22.0], [-6.09, 2.62, 21.95], [-4.07, 4.48, 22.12], [-6.07, 2.6, 24.74], [-8.06, -0.0, 24.94], [-8.14, 4.39, 24.97], [-6.04, 6.24, 25.43], [-2.03, 0.49, 6.76], [-4.06, 6.75, 6.72], [-4.06, 2.21, 7.19], [-2.03, 4.12, 7.18], [-4.06, 2.31, 9.83], [-2.03, 8.61, 9.93], [-2.03, 4.22, 9.94], [-0.0, 6.06, 10.15], [-2.03, 4.15, 12.72], [-4.06, 1.56, 12.94], [-4.06, 6.03, 12.94], [-2.03, 7.9, 13.16], [-4.06, 6.0, 15.71], [-2.03, 3.4, 15.94], [-2.03, 7.87, 15.94], [0.0, 0.81, 16.16], [-2.03, 7.84, 18.71], [-4.06, 5.25, 18.93], [-4.06, 0.78, 18.93], [-2.03, 2.65, 19.15], [-4.08, 0.73, 21.67], [-2.01, 7.1, 21.89], [-2.04, 2.56, 21.9], [-12.17, 4.47, 22.04], [-1.99, 2.55, 24.62], [-4.06, 8.91, 24.77], [-3.95, 4.44, 24.86], [-2.0, 6.27, 24.97], [-10.15, 0.49, 6.76], [-12.18, 6.75, 6.72], [-0.0, 2.21, 7.19], [-10.15, 4.12, 7.18], [-12.19, 2.31, 9.83], [-10.15, 8.61, 9.93], [-10.16, 4.22, 9.94], [-8.12, 6.06, 10.15], [-10.15, 4.15, 12.72], [-12.19, 1.56, 12.94], [-12.19, 6.03, 12.94], [-10.15, 7.9, 13.16], [-12.19, 6.0, 15.71], [-10.15, 3.4, 15.94], [-10.15, 7.87, 15.94], [-8.12, 0.81, 16.16], [-10.15, 7.84, 18.71], [-12.19, 5.25, 18.93], [-12.19, 0.78, 18.93], [-10.15, 2.65, 19.15], [-12.18, 0.73, 21.7], [-10.18, 7.13, 21.98], [-10.15, 2.55, 21.95], [-8.14, 4.49, 22.23], [-10.22, 2.57, 24.75], [-0.17, 0.01, 25.67], [-0.07, 4.48, 24.66], [-10.26, 6.29, 25.14], [-10.24, 6.47, 48.59], [-9.1, 8.7, 49.29], [-7.65, 8.7, 47.1], [-6.19, 6.46, 46.96], [-10.68, 6.45, 44.82], [-9.21, 8.69, 44.89], [-7.67, 8.68, 42.73], [-6.2, 6.44, 42.73], [-10.72, 6.44, 40.6], [-9.25, 8.68, 40.6], [-7.67, 8.68, 38.46], [-6.2, 6.44, 38.46], [-10.72, 6.44, 36.33], [-9.25, 8.68, 36.33], [-7.67, 8.68, 34.19], [-6.2, 6.44, 34.19], [-10.81, 6.42, 31.98], [-9.39, 8.68, 32.17], [-7.74, 8.65, 30.12], [-6.18, 6.52, 30.03], [-10.32, 6.39, 27.72], [-9.15, 8.75, 27.94], [-4.15, 6.47, 48.59], [-3.0, 8.7, 49.29], [-1.56, 8.7, 47.1], [-0.09, 6.46, 46.96], [-4.59, 6.45, 44.82], [-3.12, 8.69, 44.89], [-1.58, 8.68, 42.73], [-0.11, 6.44, 42.73], [-4.63, 6.44, 40.6], [-3.16, 8.68, 40.6], [-1.58, 8.68, 38.46], [-0.11, 6.44, 38.46], [-4.63, 6.44, 36.33], [-3.16, 8.68, 36.33], [-1.58, 8.68, 34.19], [-0.11, 6.44, 34.19], [-4.55, 6.46, 32.1], [-3.07, 8.68, 32.03], [-1.55, 8.6, 29.85], [-0.01, 6.41, 29.68], [-4.88, 6.48, 27.72], [-3.23, 8.63, 27.83], [-10.24, 2.0, 48.59], [-9.1, 4.23, 49.29], [-7.65, 4.23, 47.1], [-6.19, 1.99, 46.96], [-10.68, 1.98, 44.82], [-9.21, 4.22, 44.89], [-7.67, 4.21, 42.73], [-6.2, 1.97, 42.73], [-10.72, 1.97, 40.6], [-9.25, 4.21, 40.6], [-7.67, 4.21, 38.46], [-6.2, 1.97, 38.46], [-10.72, 1.97, 36.33], [-9.25, 4.21, 36.33], [-7.67, 4.21, 34.19], [-6.2, 1.97, 34.19], [-10.82, 1.99, 31.99], [-9.32, 4.2, 32.09], [-7.53, 4.28, 30.16], [-6.28, 1.94, 30.14], [-10.24, 2.12, 28.22], [-8.81, 4.21, 27.87], [-4.15, 2.0, 48.59], [-3.0, 4.23, 49.29], [-1.56, 4.23, 47.1], [-0.09, 1.99, 46.96], [-4.59, 1.98, 44.82], [-3.12, 4.22, 44.89], [-1.58, 4.21, 42.73], [-0.11, 1.97, 42.73], [-4.63, 1.97, 40.6], [-3.16, 4.21, 40.6], [-1.58, 4.21, 38.46], [-0.11, 1.97, 38.46], [-4.63, 1.97, 36.33], [-3.16, 4.21, 36.33], [-1.58, 4.21, 34.19], [-0.11, 1.97, 34.19], [-4.53, 1.98, 32.14], [-3.09, 4.22, 32.01], [-1.62, 4.3, 29.76], [-0.17, 2.01, 29.78], [-4.41, 1.92, 28.34], [-3.39, 4.22, 27.78]], "largest_force_eV_per_A": 0.035}, "run_times": ["structure search with the learned potential PET-MAD and D3 (172 atoms): 210 s on 16 vCPUs (AMD EPYC).", "r²SCAN+rVV10 potentials and edges of a bulk crystal in our DFT code, 2 runs (2 to 4 atoms): 5 to 6 s each on 16 vCPUs (AMD EPYC, Intel Xeon).", "HSE06 band edges of a bulk crystal in our DFT code (4 atoms): 20 s on 16 vCPUs (AMD EPYC).", "HSE06 band edges of a bulk crystal in our DFT code (2 atoms): 11 s on 16 vCPUs (Intel Xeon).", "r²SCAN+rVV10 relaxation of a slab in our DFT code, 3 runs (84 to 172 atoms): 48 to 839 s each on 16 vCPUs (AMD EPYC).", "r²SCAN+rVV10 single point of a slab in our DFT code, 3 runs (84 to 172 atoms): 44 to 544 s each on 16 vCPUs (AMD EPYC)."]}